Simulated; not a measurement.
{"material": "R-3m BaTiF₆(11-20) on F-43m AlAs(110)", "family": "junctions of semiconductors and insulators", "design": {"substrate": "AlAs", "film": "BaTiF6", "fit": 1}, "method": "One abrupt interface between two stoichiometric slabs in vacuum, at 0 K, with the film strained to the substrate. Indices are on the axes of each space group's standard setting. Each crystal was relaxed beforehand in r²SCAN+rVV10 in VASP. The learned potential PET-MAD ranked its faces and endings, and with D3 chose the arrangement, and but for magnetic metals and some other magnets set the film's thinning and inner displacements and each slab's far face, which DFT holds as they are. r²SCAN+rVV10 in our DFT code (PAW, 480 eV, dipole correction) relaxed up to 6 Å on each side of the interface, and the same atoms of each slab alone, for up to three pairs of endings. The values are those of the pair with the highest work of separation less the cost of its two cuts, which is the potential's less what the bare slabs gain in DFT. Band edges are those of the unstrained bulk crystals in HSE06, plus any spin–orbit shift from r²SCAN in VASP, lined up by the atoms' potentials in each slab's middle, and followed to the interface along any field there.", "check_against_measurements": {"summary": "The valence offsets were compared with published measurements on 103 pairs, whatever face was measured, and the conduction offsets on 40, many of them derived from measured gaps. They were 0.91 and 0.93 eV off (root mean square). Half of the valence offsets were within 0.38 eV, but 19 missed by over 1 eV, and the worst by 3.9 eV. Sorted afterwards, those with a face that is said to be made neutral by a partly filled plane, or with a warning of a field, did no better than predicting no change, and those with a gap of over 6 eV were about 1.2 eV off. The work and the dipole are unchecked. About a fifth of the library was added after this comparison: most of its magnets, ordered alloys and semimetals, every crystal of over 24 atoms, and those with Pr, Nd or a noble gas.", "properties": {"valence offset": {"bar": "missed, with a mean error in a change of 0.92 eV, against a bar of 0.35 and 1.76 for predicting no change", "least_change_taken_as_resolved": "0.95 eV"}, "conduction offset": {"bar": "missed, with a mean error in a change of 0.70 eV, against a bar of 0.35 and 1.42 for predicting no change", "least_change_taken_as_resolved": "0.95 eV"}}}, "known_limit": "Our DFT code often warns that a k-mesh, which is shifted off Γ, lacks the crystal's symmetry. For 107 bulk crystals with that warning, the HSE06 gaps were within 0.1 eV of VASP's. Its effect on the slabs is untested.", "warnings": ["Nothing tests how far the two crystals would react in time, or whether this interface could be grown. Other faces, endings or oxygen contents can give very different values."], "caution": "Some of these results are doubtful; see the notes after them.", "substrate": {"formula": "AlAs", "space_group": "F-43m", "lattice_lengths_A": [5.667, 5.667, 5.667], "face": "(110)", "cells_in_the_ending": 1, "outer_planes_before_relaxing": "AlAs, AlAs at 2.0 Å", "on_the_relaxed_bare_face": "each element's outermost atom lies at a depth of 0.0 Å for As and 0.7 Å for Al", "hse06_gap_eV": 1.98, "r2scan_rvv10_gap_without_spin_orbit_coupling_eV": 1.76, "spin_orbit_coupling_included": true, "bare_ionisation_energy_eV": 5.74, "bare_electron_affinity_eV": 3.76}, "film": {"formula": "BaTiF6", "space_group": "R-3m", "lattice_lengths_A": [7.346, 7.346, 7.177], "face": "(11-20)", "cells_in_the_ending": 1, "outer_planes_before_relaxing": "F₂, BaTiF₂ at 1.3 Å, F₂ at 2.6 Å", "on_the_relaxed_bare_face": "each element's outermost atom lies at a depth of 0.0 Å for F, 1.3 Å for Ti and 1.6 Å for Ba", "note": "The lattice lengths are the unstrained crystal's, and the bare levels the strained film's.", "hse06_gap_eV": 6.64, "r2scan_rvv10_gap_without_spin_orbit_coupling_eV": 4.98, "spin_orbit_coupling_included": true, "bare_ionisation_energy_eV": 10.71, "bare_electron_affinity_eV": 4.07}, "fit": "4 cells of BaTiF₆(11-20) on 5 of AlAs(110), with [0001] along [1-1-2], in 113.6 Å² and 250 atoms; the film is strained by −3.3% and −3.6% in the plane and +2.4% along its normal", "values": {"valence_offset_eV": -5.93, "conduction_offset_eV": -1.27, "work_of_separation_J_per_m2": 0.41, "shortest_distance_across_A": 1.71, "interface_dipole_eV": -0.96, "alignment": "staggered (type II), with the lower conduction edge in BaTiF₆ and the higher valence edge in AlAs"}, "standard_errors": {"valence_offset_eV": 0.2, "conduction_offset_eV": 0.2, "interface_dipole_eV": 0.2}, "definitions": {"valence_offset_eV": "The film's valence edge less the substrate's.", "conduction_offset_eV": "The film's conduction edge less the substrate's.", "work_of_separation_J_per_m2": "The energy to part the interface into two relaxed slabs, with the film still strained.", "shortest_distance_across_A": "The shortest distance between an atom of the substrate and one of the film.", "interface_dipole_eV": "How far joining raises the film's levels against the substrate's, from where a common vacuum level puts them.", "standard_errors": "Rough allowances for tied endings, a field in a slab, charge in r²SCAN's bands or a semimetal's gap on the k-mesh. They aren't statistical, and leave out the method's own error."}, "search": ["the learned potential PET-MAD, with D3's dispersion, relaxed 32 placings, and has a work of separation of 0.61 J/m² for this one", "AlAs ends, before relaxing and in one cell of its face, in AlAs, AlAs at 2.0 Å", "BaTiF₆ ends, before relaxing and in one cell of its face, in F₂, BaTiF₂ at 1.3 Å, F₂ at 2.6 Å"], "other_endings": [], "bonding": "shortest distance across 1.71 Å (F–Al, the film's atom first); contacts within 1.17 times their covalent radii and 0.7 Å of both atoms' shortest: F–Al 3.5 per nm² at 1.71–1.87 Å, Ti–As 0.9 per nm² at 2.63 Å, Ba–As 2.6 per nm² at 3.37–3.61 Å", "structure": {"cell_A": [[4.007, 5.667, 0.0], [-12.022, 11.334, 0.0], [0.0, 0.0, 50.4]], "symbols": "Al As Al As Al As Al As Al As Al As Al As Al As Al As Al As Al As Al As Al As Al As Al As Al As Al As Al As Al As Al As Al As Al As Al As Al As Al As Al As Al As Al As Al As Al As Al As Al As Al As Al As Al As Al As Al As Al As Al As Al As Al As Al As Al As Al As Al As F F Ba Ti F F F F F F Ba Ti F F F F F F Ba Ti F F F F F F Ba Ti F F F F F F Ba Ti F F F F F F Ba Ti F F F F F F Ba Ti F F F F F F Ba Ti F F F F F F Ba Ti F F F F F F Ba Ti F F F F F F Ba Ti F F F F F F Ba Ti F F F F F F Ba Ti F F F F F F Ba Ti F F F F F F Ba Ti F F F F F F Ba Ti F F F F F F Ba Ti F F F F F F Ba Ti F F F F F F Ba Ti F F F F F F Ba Ti F F F F", "substrate_atoms": 90, "positions_from_the_learned_potential_A": [[-8.02, 10.91, 7.88], [-10.02, 9.75, 7.2], [-6.01, 14.18, 9.33], [-8.02, 12.76, 9.44], [-8.01, 11.32, 11.44], [-10.02, 9.89, 11.4], [-6.01, 14.17, 13.43], [-8.01, 12.75, 13.43], [-8.01, 11.33, 15.43], [-10.02, 9.92, 15.43], [-6.01, 14.17, 17.43], [-8.01, 12.75, 17.43], [-8.02, 11.29, 19.44], [-10.04, 9.87, 19.44], [-6.05, 14.08, 21.46], [-8.05, 12.66, 21.45], [-8.12, 11.04, 23.35], [-10.12, 9.64, 23.52], [-4.01, 5.24, 7.88], [-2.01, 9.75, 7.2], [-2.0, 8.52, 9.33], [-4.01, 7.09, 9.44], [-4.01, 5.65, 11.44], [-2.0, 9.89, 11.4], [-2.0, 8.5, 13.43], [-4.01, 7.08, 13.43], [-4.01, 5.67, 15.43], [-2.0, 9.92, 15.43], [-2.0, 8.5, 17.43], [-4.01, 7.08, 17.43], [-4.01, 5.66, 19.42], [-2.0, 9.9, 19.45], [-2.02, 8.5, 21.51], [-4.02, 7.11, 21.36], [-3.98, 5.56, 23.25], [-2.0, 9.89, 23.49], [-4.01, 10.91, 7.88], [-6.01, 9.75, 7.2], [-6.01, 8.52, 9.33], [-4.01, 12.76, 9.44], [-4.01, 11.32, 11.44], [-6.01, 9.89, 11.4], [-6.01, 8.5, 13.43], [-4.01, 12.75, 13.43], [-4.01, 11.33, 15.43], [-6.01, 9.92, 15.43], [-6.01, 8.5, 17.43], [-4.01, 12.75, 17.43], [-3.98, 11.35, 19.47], [-5.99, 9.92, 19.43], [-5.96, 8.6, 21.53], [-3.95, 12.81, 21.45], [-3.97, 11.31, 23.39], [-5.96, 9.93, 23.54], [-8.02, 16.57, 7.88], [2.0, 4.08, 7.2], [2.0, 2.85, 9.33], [-0.0, 1.43, 9.44], [-8.01, 16.99, 11.44], [2.0, 4.22, 11.4], [2.0, 2.83, 13.43], [0.0, 1.42, 13.43], [0.0, 0.0, 15.43], [2.0, 4.25, 15.43], [2.0, 2.83, 17.43], [0.0, 1.42, 17.43], [-8.01, 16.99, 19.41], [2.0, 4.26, 19.38], [-9.97, 14.16, 21.38], [-0.0, 1.49, 21.34], [-7.98, 16.59, 22.79], [2.03, 4.19, 23.31], [-0.0, 5.24, 7.88], [-2.01, 4.08, 7.2], [-2.0, 2.85, 9.33], [-0.0, 7.09, 9.44], [0.0, 5.65, 11.44], [-2.0, 4.22, 11.4], [-2.0, 2.83, 13.43], [-0.0, 7.08, 13.43], [0.0, 5.67, 15.43], [-2.0, 4.25, 15.43], [-2.0, 2.83, 17.43], [0.0, 7.08, 17.43], [-0.01, 5.68, 19.48], [-2.01, 4.24, 19.43], [-2.04, 2.88, 21.51], [-0.01, 7.09, 21.51], [-0.01, 5.44, 23.35], [-2.03, 4.12, 23.57], [-7.63, 9.13, 43.2], [-3.97, 12.06, 43.18], [-3.81, 6.35, 41.74], [-7.82, 7.77, 41.99], [-5.69, 13.45, 42.0], [-5.95, 7.75, 41.94], [-3.9, 12.17, 40.58], [-7.77, 9.07, 40.6], [-6.76, 14.05, 39.38], [-4.86, 7.14, 39.37], [-2.81, 11.31, 38.08], [-4.82, 8.47, 38.08], [-6.67, 8.4, 38.09], [-4.97, 12.8, 38.07], [-4.89, 7.15, 36.76], [-6.76, 14.05, 36.77], [-7.75, 9.09, 35.63], [-3.88, 12.11, 35.63], [-3.82, 6.35, 34.32], [-7.82, 7.77, 34.32], [-5.67, 13.36, 34.33], [-5.97, 7.84, 34.31], [-3.89, 12.11, 33.0], [-7.76, 9.09, 33.01], [-6.75, 14.05, 31.87], [-4.88, 7.15, 31.87], [-2.83, 11.28, 30.66], [-4.83, 8.46, 30.59], [-6.67, 8.44, 30.58], [-4.94, 12.75, 30.52], [-4.98, 7.07, 29.3], [-6.64, 14.09, 29.27], [-7.82, 8.74, 28.18], [-3.88, 11.88, 27.84], [-5.97, 10.52, 26.94], [-7.83, 7.67, 26.68], [-5.67, 13.17, 26.5], [-6.0, 7.84, 26.59], [-3.87, 12.21, 24.97], [-7.98, 9.22, 25.73], [-9.63, 13.38, 43.2], [-9.99, 10.64, 43.18], [-5.82, 10.6, 41.74], [-9.82, 12.02, 41.99], [0.32, 0.7, 42.0], [-7.95, 12.0, 41.94], [-9.91, 10.75, 40.58], [-9.77, 13.32, 40.6], [-0.75, 1.3, 39.38], [-6.86, 11.39, 39.37], [-8.83, 9.89, 38.08], [-6.82, 12.72, 38.08], [-8.67, 12.65, 38.09], [-10.98, 11.38, 38.07], [-6.9, 11.4, 36.76], [-0.74, 1.3, 36.77], [-9.75, 13.34, 35.63], [-9.89, 10.69, 35.63], [-5.82, 10.6, 34.32], [-9.83, 12.02, 34.32], [0.34, 0.6, 34.33], [-7.98, 12.09, 34.31], [-9.9, 10.7, 33.0], [-9.76, 13.34, 33.01], [-0.74, 1.29, 31.87], [-6.88, 11.4, 31.87], [-8.8, 9.89, 30.67], [-6.79, 12.72, 30.57], [-8.64, 12.7, 30.42], [-10.98, 11.32, 30.43], [-6.81, 11.31, 29.34], [-0.77, 1.26, 29.2], [-10.32, 13.15, 28.03], [-9.47, 10.7, 27.48], [-7.56, 15.11, 26.98], [-9.58, 12.35, 26.59], [-11.23, 11.88, 25.87], [-7.89, 12.56, 27.33], [-8.43, 11.77, 24.97], [-9.4, 13.93, 25.72], [0.39, 6.3, 43.2], [0.03, 3.56, 43.18], [-7.82, 14.85, 41.74], [0.19, 4.94, 41.99], [-1.68, 4.95, 42.0], [2.07, 4.92, 41.94], [0.11, 3.66, 40.58], [0.25, 6.23, 40.6], [-2.75, 5.55, 39.38], [-8.86, 15.64, 39.37], [1.19, 2.81, 38.08], [3.2, 5.64, 38.08], [1.35, 5.56, 38.09], [-0.96, 4.3, 38.07], [-8.9, 15.65, 36.76], [-2.75, 5.55, 36.77], [0.27, 6.25, 35.63], [0.13, 3.61, 35.63], [-7.82, 14.85, 34.32], [0.19, 4.93, 34.32], [-1.66, 4.85, 34.33], [2.04, 5.0, 34.31], [0.12, 3.61, 33.0], [0.26, 6.26, 33.01], [-2.74, 5.54, 31.87], [-8.89, 15.65, 31.87], [1.21, 2.79, 30.66], [3.19, 5.64, 30.56], [1.34, 5.61, 30.48], [-0.93, 4.26, 30.61], [-8.9, 15.6, 29.27], [-2.61, 5.63, 29.31], [0.14, 6.58, 27.77], [0.27, 3.97, 28.3], [-1.82, 2.27, 26.78], [0.29, 4.99, 26.81], [-1.57, 4.93, 26.75], [2.15, 5.26, 26.75], [0.27, 3.47, 25.8], [0.32, 6.05, 25.07], [-1.61, 10.55, 43.2], [-1.97, 7.81, 43.18], [-1.81, 2.1, 41.74], [-1.81, 9.19, 41.99], [-3.68, 9.2, 42.0], [0.06, 9.17, 41.94], [-1.9, 7.92, 40.58], [-1.76, 10.48, 40.6], [-4.76, 9.8, 39.38], [-2.85, 2.89, 39.37], [-0.81, 7.06, 38.08], [-2.81, 4.22, 38.08], [-0.66, 9.81, 38.09], [-2.97, 8.55, 38.07], [-2.89, 2.9, 36.76], [-4.75, 9.8, 36.77], [-1.74, 10.5, 35.63], [-1.87, 7.86, 35.63], [-1.81, 2.1, 34.32], [-1.81, 9.18, 34.32], [-3.66, 9.11, 34.33], [0.04, 9.26, 34.31], [-1.89, 7.86, 33.0], [-1.75, 10.51, 33.01], [-4.74, 9.79, 31.87], [-2.88, 2.9, 31.87], [-0.78, 7.1, 30.62], [-2.77, 4.24, 30.59], [-0.62, 9.9, 30.42], [-2.97, 8.47, 30.52], [-2.81, 2.98, 29.19], [-4.72, 9.7, 29.19], [-1.89, 10.93, 26.56], [-1.93, 8.49, 27.84], [-3.7, 6.48, 27.06], [-1.85, 9.16, 26.06], [-3.73, 9.16, 26.18], [0.02, 9.32, 26.26], [-1.76, 7.43, 25.48], [-4.15, 6.63, 24.56]], "relaxed_positions_A": [[-8.02, 10.91, 7.88], [-10.02, 9.75, 7.2], [-6.01, 14.18, 9.33], [-8.02, 12.76, 9.44], [-8.01, 11.32, 11.44], [-10.02, 9.89, 11.4], [-6.01, 14.17, 13.43], [-8.01, 12.75, 13.43], [-8.01, 11.33, 15.43], [-10.02, 9.92, 15.43], [-6.01, 14.17, 17.43], [-8.01, 12.75, 17.43], [-8.02, 11.3, 19.43], [-10.03, 9.87, 19.46], [-6.05, 14.09, 21.47], [-8.04, 12.65, 21.47], [-8.12, 11.05, 23.35], [-10.11, 9.65, 23.56], [-4.01, 5.24, 7.88], [-2.01, 9.75, 7.2], [-2.0, 8.52, 9.33], [-4.01, 7.09, 9.44], [-4.01, 5.65, 11.44], [-2.0, 9.89, 11.4], [-2.0, 8.5, 13.43], [-4.01, 7.08, 13.43], [-4.01, 5.67, 15.43], [-2.0, 9.92, 15.43], [-2.0, 8.5, 17.43], [-4.01, 7.08, 17.43], [-4.01, 5.66, 19.41], [-2.0, 9.9, 19.47], [-2.02, 8.48, 21.51], [-4.02, 7.1, 21.37], [-3.97, 5.59, 23.26], [-2.0, 9.9, 23.53], [-4.01, 10.91, 7.88], [-6.01, 9.75, 7.2], [-6.01, 8.52, 9.33], [-4.01, 12.76, 9.44], [-4.01, 11.32, 11.44], [-6.01, 9.89, 11.4], [-6.01, 8.5, 13.43], [-4.01, 12.75, 13.43], [-4.01, 11.33, 15.43], [-6.01, 9.92, 15.43], [-6.01, 8.5, 17.43], [-4.01, 12.75, 17.43], [-3.99, 11.35, 19.47], [-5.99, 9.93, 19.44], [-5.97, 8.59, 21.51], [-3.96, 12.81, 21.47], [-3.99, 11.31, 23.41], [-5.97, 9.92, 23.55], [-8.02, 16.57, 7.88], [2.0, 4.08, 7.2], [2.0, 2.85, 9.33], [-0.0, 1.43, 9.44], [-8.01, 16.99, 11.44], [2.0, 4.22, 11.4], [2.0, 2.83, 13.43], [0.0, 1.42, 13.43], [0.0, 0.0, 15.43], [2.0, 4.25, 15.43], [2.0, 2.83, 17.43], [0.0, 1.42, 17.43], [-8.01, 16.99, 19.4], [2.0, 4.27, 19.4], [-9.96, 14.15, 21.38], [-0.0, 1.5, 21.35], [-7.94, 16.63, 22.83], [2.05, 4.2, 23.34], [-0.0, 5.24, 7.88], [-2.01, 4.08, 7.2], [-2.0, 2.85, 9.33], [-0.0, 7.09, 9.44], [0.0, 5.65, 11.44], [-2.0, 4.22, 11.4], [-2.0, 2.83, 13.43], [0.0, 7.08, 13.43], [0.0, 5.67, 15.43], [-2.0, 4.25, 15.43], [-2.0, 2.83, 17.43], [0.0, 7.08, 17.43], [-0.02, 5.69, 19.47], [-2.01, 4.24, 19.45], [-2.04, 2.89, 21.51], [-0.0, 7.08, 21.52], [-0.02, 5.45, 23.37], [-2.04, 4.12, 23.59], [-7.63, 9.13, 43.16], [-3.98, 12.06, 43.14], [-3.82, 6.36, 41.7], [-7.83, 7.77, 41.95], [-5.69, 13.46, 41.96], [-5.96, 7.76, 41.9], [-3.91, 12.17, 40.54], [-7.78, 9.07, 40.56], [-6.77, 14.05, 39.34], [-4.86, 7.14, 39.33], [-2.82, 11.31, 38.04], [-4.82, 8.48, 38.04], [-6.68, 8.4, 38.05], [-4.98, 12.8, 38.03], [-4.9, 7.16, 36.72], [-6.76, 14.05, 36.73], [-7.76, 9.09, 35.6], [-3.88, 12.11, 35.59], [-3.82, 6.35, 34.28], [-7.83, 7.77, 34.28], [-5.67, 13.36, 34.29], [-5.98, 7.84, 34.27], [-3.9, 12.12, 32.96], [-7.76, 9.1, 32.97], [-6.75, 14.05, 31.83], [-4.89, 7.15, 31.83], [-2.84, 11.28, 30.53], [-4.83, 8.46, 30.54], [-6.68, 8.44, 30.58], [-4.93, 12.77, 30.52], [-4.99, 7.06, 29.27], [-6.64, 14.1, 29.23], [-7.77, 8.78, 28.18], [-3.92, 11.93, 27.92], [-5.97, 10.54, 26.86], [-7.82, 7.68, 26.69], [-5.67, 13.19, 26.54], [-6.0, 7.84, 26.59], [-3.89, 12.18, 25.03], [-7.99, 9.21, 25.74], [-9.64, 13.38, 43.16], [-9.99, 10.65, 43.14], [-5.83, 10.61, 41.7], [-9.83, 12.02, 41.95], [0.32, 0.7, 41.96], [-7.96, 12.01, 41.9], [-9.92, 10.75, 40.54], [-9.78, 13.32, 40.56], [-0.76, 1.3, 39.34], [-6.87, 11.39, 39.33], [-8.83, 9.89, 38.04], [-6.83, 12.73, 38.04], [-8.68, 12.65, 38.05], [-10.99, 11.38, 38.03], [-6.9, 11.41, 36.72], [-0.75, 1.3, 36.73], [-9.76, 13.34, 35.6], [-9.9, 10.69, 35.59], [-5.83, 10.6, 34.28], [-9.83, 12.02, 34.28], [0.34, 0.61, 34.29], [-7.98, 12.09, 34.27], [-9.91, 10.7, 32.96], [-9.77, 13.35, 32.97], [-0.74, 1.3, 31.83], [-6.89, 11.4, 31.83], [-8.8, 9.9, 30.55], [-6.79, 12.73, 30.52], [-8.64, 12.69, 30.39], [-10.97, 11.34, 30.41], [-6.79, 11.3, 29.31], [-0.77, 1.27, 29.15], [-10.33, 13.15, 28.01], [-9.49, 10.7, 27.52], [-7.56, 15.1, 26.86], [-9.58, 12.34, 26.57], [-11.26, 11.9, 25.89], [-7.92, 12.58, 27.36], [-8.39, 11.77, 25.01], [-9.43, 13.92, 25.71], [0.38, 6.3, 43.16], [0.03, 3.56, 43.14], [-7.83, 14.86, 41.7], [0.19, 4.94, 41.95], [-1.69, 4.95, 41.96], [2.06, 4.92, 41.9], [0.1, 3.67, 40.54], [0.24, 6.24, 40.56], [-2.76, 5.55, 39.34], [-8.87, 15.64, 39.33], [1.19, 2.81, 38.04], [3.19, 5.64, 38.04], [1.34, 5.57, 38.05], [-0.97, 4.3, 38.03], [-8.91, 15.66, 36.72], [-2.76, 5.55, 36.73], [0.26, 6.26, 35.6], [0.12, 3.61, 35.59], [-7.83, 14.85, 34.28], [0.18, 4.94, 34.28], [-1.67, 4.86, 34.29], [2.03, 5.01, 34.27], [0.11, 3.62, 32.96], [0.25, 6.26, 32.97], [-2.75, 5.55, 31.83], [-8.89, 15.65, 31.83], [1.2, 2.79, 30.56], [3.19, 5.64, 30.5], [1.34, 5.62, 30.46], [-0.92, 4.29, 30.61], [-8.88, 15.59, 29.23], [-2.62, 5.64, 29.28], [0.16, 6.58, 27.8], [0.26, 3.96, 28.31], [-1.85, 2.27, 26.64], [0.29, 4.99, 26.81], [-1.57, 4.93, 26.78], [2.15, 5.24, 26.78], [0.28, 3.48, 25.79], [0.33, 6.06, 25.1], [-1.62, 10.55, 43.16], [-1.98, 7.81, 43.14], [-1.82, 2.11, 41.7], [-1.82, 9.19, 41.95], [-3.69, 9.2, 41.96], [0.05, 9.17, 41.9], [-1.9, 7.92, 40.54], [-1.76, 10.49, 40.56], [-4.76, 9.8, 39.34], [-2.86, 2.89, 39.33], [-0.82, 7.06, 38.04], [-2.82, 4.23, 38.04], [-0.66, 9.82, 38.05], [-2.97, 8.55, 38.03], [-2.9, 2.91, 36.72], [-4.76, 9.8, 36.73], [-1.74, 10.51, 35.6], [-1.88, 7.86, 35.59], [-1.82, 2.1, 34.28], [-1.82, 9.19, 34.28], [-3.67, 9.11, 34.29], [0.03, 9.26, 34.27], [-1.89, 7.87, 32.96], [-1.75, 10.51, 32.97], [-4.75, 9.8, 31.83], [-2.88, 2.9, 31.83], [-0.78, 7.13, 30.46], [-2.76, 4.24, 30.54], [-0.63, 9.9, 30.4], [-2.97, 8.49, 30.52], [-2.79, 2.99, 29.15], [-4.72, 9.69, 29.14], [-1.93, 10.94, 26.69], [-1.95, 8.44, 27.87], [-3.69, 6.5, 27.02], [-1.86, 9.2, 26.07], [-3.73, 9.17, 26.21], [0.01, 9.38, 26.3], [-1.73, 7.45, 25.52], [-4.17, 6.67, 24.57]], "largest_force_eV_per_A": 0.069}, "notes_on_the_results": {"warnings": ["In the slab of BaTiF₆, the elements' potentials have shifted from the bulk's by amounts that differ by 0.46 eV, and their mean places its edges.", "In r²SCAN's narrower gaps the two crystals' bands overlap, so charge that passes between them may make the offsets too small.", "The joined cell has rearranged, moving an atom of F in BaTiF₆ by 2.6 Å, and another search could end elsewhere.", "The crystals have begun to react or mix, and the values include that. These atoms have lost at least half of their shortest bonds to their own crystal, and are bonded to the other: 1 F of BaTiF₆ (from Ti to Al)."]}, "run_times": ["structure search with the learned potential PET-MAD and D3 (250 atoms): 690 s on 16 vCPUs (AMD EPYC).", "r²SCAN+rVV10 potentials and edges of a bulk crystal in our DFT code, 2 runs (2 to 8 atoms): 4 to 5 s each on 16 vCPUs (AMD EPYC).", "HSE06 band edges of a bulk crystal in our DFT code, 2 runs (2 to 8 atoms): 6 to 7 s each on 16 vCPUs (AMD EPYC).", "r²SCAN+rVV10 relaxation of a slab in our DFT code, 3 runs (90 to 250 atoms): 35 to 880 s each on 16 vCPUs (AMD EPYC).", "r²SCAN+rVV10 single point of a slab in our DFT code, 3 runs (90 to 250 atoms): 50 to 519 s each on 16 vCPUs (AMD EPYC)."]}